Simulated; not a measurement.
{"formula": "CaLaNi2As2", "space_group": "P-3m1", "property": "Bader charges", "method": {"name": "r²SCAN, with Bader's analysis of the density", "program": "our DFT code", "known_error": "In our tests on over 100 crystals, our DFT code's and VASP's mean charges of an element differed by 0.01 e in the median, and by about 0.3 e at most, in perchlorates, where our DFT code's match a calculation with all the electrons."}, "notes": ["A Bader charge is not an oxidation state: in a salt it's usually smaller, and in an alloy it also counts how the atoms share the space.", "Our own script averages the atoms' charges, and gives any maximum of the density on a bond between two like atoms of a non-metal or metalloid to those atoms.", "Electrons between the atoms, as in an electride, count as an atom's unless the density has a maximum there."], "structure": {"cell": {"a": 4.075, "c": 8.296}, "sites": [["Ca", "1a", 0, 0, 0], ["La", "1b", 0, 0, 0.5], ["Ni", "2d", "1/3", "2/3", 0.2517], ["As", "2d", "1/3", "2/3", 0.7572]], "relaxed_in": "r²SCAN", "starting_structure": "a guess, made by putting other elements into a structure that a learned potential had relaxed, and scaling its cell"}, "values": {"mean_charges_e": {"Ca": 1.42, "La": 1.56, "Ni": -0.35, "As": -1.14}, "mean_basin_volumes_Å3": {"Ca": 13.6, "La": 21.3, "Ni": 16.9, "As": 25.4}}, "ground_state": {"method": "r²SCAN", "program": "our DFT code", "energy_above_hull_meV_per_atom": 14, "magnetic_order": "none"}, "run_times": {"this_property": ["Our DFT code, r²SCAN single point with Bader charges (6 atoms, 882 k-points): 24 s on 4 vCPUs (AMD EPYC)."]}}